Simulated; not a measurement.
{"material": "I-42d MgGeP₂(110) on I-42d AgAlS₂(110)", "family": "junctions of semiconductors and insulators", "design": {"substrate": "AgAlS2", "film": "MgGeP2", "fit": 1}, "method": "One abrupt interface between two stoichiometric slabs in vacuum, at 0 K, with the film strained to the substrate. Indices are on the axes of each space group's standard setting. Each crystal was relaxed beforehand in r²SCAN+rVV10 in VASP. The learned potential PET-MAD ranked its faces and endings, and with D3 chose the arrangement, and but for magnetic metals and some other magnets set the film's thinning and inner displacements and each slab's far face, which DFT holds as they are. r²SCAN+rVV10 in our DFT code (PAW, 480 eV, dipole correction) relaxed up to 6 Å on each side of the interface, and the same atoms of each slab alone, for up to three pairs of endings. The values are those of the pair with the highest work of separation less the cost of its two cuts, which is the potential's less what the bare slabs gain in DFT. Band edges are those of the unstrained bulk crystals in HSE06, plus any spin–orbit shift from r²SCAN in VASP, lined up by the atoms' potentials in each slab's middle, and followed to the interface along any field there.", "check_against_measurements": {"summary": "The valence offsets were compared with published measurements on 103 pairs, whatever face was measured, and the conduction offsets on 40, many of them derived from measured gaps. They were 0.91 and 0.93 eV off (root mean square). Half of the valence offsets were within 0.38 eV, but 19 missed by over 1 eV, and the worst by 3.9 eV. Sorted afterwards, those with a face that is said to be made neutral by a partly filled plane, or with a warning of a field, did no better than predicting no change, and those with a gap of over 6 eV were about 1.2 eV off. The work and the dipole are unchecked. About a fifth of the library was added after this comparison: most of its magnets, ordered alloys and semimetals, every crystal of over 24 atoms, and those with Pr, Nd or a noble gas.", "properties": {"valence offset": {"bar": "missed, with a mean error in a change of 0.92 eV, against a bar of 0.35 and 1.76 for predicting no change", "least_change_taken_as_resolved": "0.95 eV"}, "conduction offset": {"bar": "missed, with a mean error in a change of 0.70 eV, against a bar of 0.35 and 1.42 for predicting no change", "least_change_taken_as_resolved": "0.95 eV"}}}, "known_limit": "Our DFT code often warns that a k-mesh, which is shifted off Γ, lacks the crystal's symmetry. For 107 bulk crystals with that warning, the HSE06 gaps were within 0.1 eV of VASP's. Its effect on the slabs is untested.", "warnings": ["Nothing tests how far the two crystals would react in time, or whether this interface could be grown. Other faces, endings or oxygen contents can give very different values."], "substrate": {"formula": "AgAlS2", "space_group": "I-42d", "lattice_lengths_A": [5.707, 5.707, 10.278], "face": "(110)", "cells_in_the_ending": 1, "outer_planes_before_relaxing": "AgAlS, S at 0.4 Å, AgAlS at 2.1 Å, S at 2.4 Å", "on_the_relaxed_bare_face": "each element's outermost atom lies at a depth of 0.0 Å for S, 1.0 Å for Ag and 1.0 Å for Al", "hse06_gap_eV": 3.19, "r2scan_rvv10_gap_without_spin_orbit_coupling_eV": 2.51, "spin_orbit_coupling_included": true, "bare_ionisation_energy_eV": 6.93, "bare_electron_affinity_eV": 3.74}, "film": {"formula": "MgGeP2", "space_group": "I-42d", "lattice_lengths_A": [5.746, 5.746, 10.588], "face": "(110)", "cells_in_the_ending": 1, "outer_planes_before_relaxing": "MgGeP₂, MgGeP₂ at 2.2 Å", "on_the_relaxed_bare_face": "each element's outermost atom lies at a depth of 0.0 Å for P, 0.7 Å for Mg and 0.8 Å for Ge", "note": "The lattice lengths are the unstrained crystal's, and the bare levels the strained film's.", "hse06_gap_eV": 2.09, "r2scan_rvv10_gap_without_spin_orbit_coupling_eV": 1.67, "spin_orbit_coupling_included": true, "bare_ionisation_energy_eV": 5.74, "bare_electron_affinity_eV": 3.66}, "fit": "1 cell of MgGeP₂(110) on 1 of AgAlS₂(110), with [1-11] along [1-11], in 41.5 Å² and 72 atoms; the film is strained by −0.7% and −2.9% in the plane and +1.8% along its normal", "values": {"valence_offset_eV": 0.9, "conduction_offset_eV": -0.2, "work_of_separation_J_per_m2": 1.6, "shortest_distance_across_A": 2.31, "interface_dipole_eV": -0.28, "alignment": "straddling (type I), with the lower conduction edge in MgGeP₂ and the higher valence edge in MgGeP₂"}, "standard_errors": {}, "definitions": {"valence_offset_eV": "The film's valence edge less the substrate's.", "conduction_offset_eV": "The film's conduction edge less the substrate's.", "work_of_separation_J_per_m2": "The energy to part the interface into two relaxed slabs, with the film still strained.", "shortest_distance_across_A": "The shortest distance between an atom of the substrate and one of the film.", "interface_dipole_eV": "How far joining raises the film's levels against the substrate's, from where a common vacuum level puts them."}, "search": ["the learned potential PET-MAD, with D3's dispersion, relaxed 32 placings, and has a work of separation of 1.60 J/m² for this one", "AgAlS₂ ends, before relaxing and in one cell of its face, in AgAlS, S at 0.4 Å, AgAlS at 2.1 Å, S at 2.4 Å", "MgGeP₂ ends, before relaxing and in one cell of its face, in MgGeP₂, MgGeP₂ at 2.2 Å"], "other_endings": [], "bonding": "shortest distance across 2.31 Å (Ge–S, the film's atom first); contacts within 1.17 times their covalent radii and 0.7 Å of both atoms' shortest: Ge–S 2.4 per nm² at 2.31 Å, P–Al 2.4 per nm² at 2.31 Å, P–Ag 2.4 per nm² at 2.43 Å, Mg–S 2.4 per nm² at 2.51 Å", "structure": {"cell_A": [[6.534, 0.0, 0.0], [-1.549, 6.348, 0.0], [0.0, 0.0, 50.4]], "symbols": "S Ag Al S S Ag Al S S Ag Al S S Ag Al S S Ag Al S S Ag Al S S Ag Al S S Ag Al S S Ag Al S P Mg Ge P P Mg Ge P P Mg Ge P P Mg Ge P P Mg Ge P P Mg Ge P P Mg Ge P P Mg Ge P P Mg Ge P", "substrate_atoms": 36, "positions_from_the_learned_potential_A": [[4.64, 3.83, 7.38], [-1.3, 5.99, 8.36], [2.97, 3.0, 8.42], [2.46, 0.88, 8.04], [1.52, 4.04, 9.76], [5.51, 3.28, 9.68], [1.73, 6.29, 9.9], [5.39, 0.72, 10.15], [2.16, 0.62, 11.76], [2.5, 3.14, 11.95], [0.01, 0.0, 11.94], [4.87, 4.1, 12.08], [5.63, 0.93, 13.77], [1.72, 6.35, 13.95], [5.76, 3.17, 13.95], [1.37, 3.83, 14.13], [4.64, 3.83, 15.79], [0.0, 0.0, 15.97], [2.49, 3.17, 15.97], [2.37, 0.93, 16.15], [1.59, 4.11, 17.81], [-0.77, 3.17, 17.99], [1.72, 6.35, 17.99], [5.41, 0.65, 18.17], [2.15, 0.63, 19.85], [2.49, 3.14, 19.98], [4.98, 6.34, 20.0], [4.84, 4.1, 20.18], [5.64, 0.93, 21.85], [3.27, 0.02, 22.07], [-0.77, 3.17, 22.01], [1.37, 3.84, 22.16], [4.61, 3.86, 23.84], [6.42, 0.07, 24.17], [2.42, 3.24, 24.07], [2.3, 0.98, 24.21], [5.45, 0.77, 43.02], [-0.75, 3.16, 42.35], [3.55, 0.02, 42.22], [1.61, 4.14, 42.64], [2.15, 1.01, 40.71], [6.31, 0.19, 40.66], [2.34, 3.32, 40.59], [4.52, 4.05, 40.38], [1.27, 4.02, 38.63], [3.07, 0.17, 38.48], [5.61, 3.33, 38.47], [5.45, 1.03, 38.38], [4.66, 4.21, 36.55], [2.3, 3.35, 36.42], [6.36, 0.16, 36.42], [2.02, 0.86, 36.29], [5.29, 0.86, 34.48], [5.57, 3.35, 34.35], [3.09, 0.16, 34.35], [1.39, 4.21, 34.22], [2.16, 1.04, 32.41], [6.34, 0.17, 32.28], [2.32, 3.34, 32.28], [4.52, 4.03, 32.15], [1.24, 4.03, 30.35], [3.08, 0.18, 30.21], [5.58, 3.34, 30.21], [5.44, 1.04, 30.08], [4.66, 4.21, 28.27], [2.3, 3.35, 28.16], [6.36, 0.17, 28.14], [2.03, 0.85, 28.01], [5.33, 0.86, 26.19], [5.61, 3.36, 26.08], [3.17, 0.09, 26.16], [1.45, 4.17, 25.95]], "relaxed_positions_A": [[4.64, 3.83, 7.38], [-1.3, 5.99, 8.36], [2.97, 3.0, 8.42], [2.46, 0.88, 8.04], [1.52, 4.04, 9.76], [5.51, 3.28, 9.68], [1.73, 6.29, 9.9], [5.39, 0.72, 10.15], [2.16, 0.62, 11.76], [2.5, 3.14, 11.95], [0.01, 0.0, 11.94], [4.87, 4.1, 12.08], [5.63, 0.93, 13.77], [1.72, 6.35, 13.95], [5.76, 3.17, 13.95], [1.37, 3.83, 14.13], [4.64, 3.83, 15.79], [0.0, 0.0, 15.97], [2.49, 3.17, 15.97], [2.37, 0.93, 16.15], [1.59, 4.11, 17.81], [-0.77, 3.17, 17.99], [1.72, 6.35, 17.99], [5.41, 0.65, 18.17], [2.15, 0.63, 19.85], [2.49, 3.14, 19.98], [4.98, 6.34, 20.0], [4.84, 4.1, 20.18], [5.64, 0.93, 21.85], [3.27, 0.02, 22.07], [-0.77, 3.17, 22.01], [1.37, 3.84, 22.16], [4.61, 3.86, 23.84], [6.42, 0.07, 24.17], [2.42, 3.24, 24.07], [2.3, 0.98, 24.21], [5.45, 0.77, 43.02], [-0.75, 3.16, 42.35], [3.55, 0.02, 42.22], [1.61, 4.14, 42.64], [2.15, 1.01, 40.71], [6.31, 0.19, 40.66], [2.34, 3.32, 40.59], [4.52, 4.05, 40.38], [1.27, 4.02, 38.63], [3.07, 0.17, 38.48], [5.61, 3.33, 38.47], [5.45, 1.03, 38.38], [4.66, 4.21, 36.55], [2.3, 3.35, 36.42], [6.36, 0.16, 36.42], [2.02, 0.86, 36.29], [5.29, 0.86, 34.48], [5.57, 3.35, 34.35], [3.09, 0.16, 34.35], [1.39, 4.21, 34.22], [2.16, 1.04, 32.41], [6.34, 0.17, 32.28], [2.32, 3.34, 32.28], [4.52, 4.03, 32.15], [1.24, 4.03, 30.35], [3.08, 0.18, 30.21], [5.58, 3.34, 30.21], [5.44, 1.04, 30.08], [4.66, 4.21, 28.27], [2.3, 3.35, 28.16], [6.36, 0.17, 28.14], [2.03, 0.85, 28.01], [5.33, 0.86, 26.19], [5.61, 3.36, 26.08], [3.17, 0.09, 26.16], [1.45, 4.17, 25.95]], "largest_force_eV_per_A": 0.069}, "run_times": ["structure search with the learned potential PET-MAD and D3 (72 atoms): 213 s on 16 vCPUs (AMD EPYC).", "r²SCAN+rVV10 potentials and edges of a bulk crystal in our DFT code, 2 runs (8 atoms): 5 s each on 16 vCPUs (AMD EPYC).", "HSE06 band edges of a bulk crystal in our DFT code, 2 runs (8 atoms): 9 to 10 s each on 16 vCPUs (AMD EPYC).", "r²SCAN+rVV10 relaxation of a slab in our DFT code, 3 runs (36 to 72 atoms): 69 to 98 s each on 16 vCPUs (Intel Xeon).", "r²SCAN+rVV10 single point of a slab in our DFT code, 3 runs (36 to 72 atoms): 17 to 146 s each on 16 vCPUs (AMD EPYC, Intel Xeon)."]}